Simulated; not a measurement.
{"reaction": "Si(OCH3)4 + HBr → SiBr(OCH3)3 + CH3OH", "what": "Protolysis in the gas: the Br of HBr takes the place of CH3O on Si, and that leaves with its H.", "about": "One reaction of two uncharged molecules in the gas. The first is a precursor for atomic layer or chemical vapour deposition, a fragment of one or the product of its earlier exchanges, and the other a co-reactant, etchant, by-product or radical that it may meet. Such reactions run where doses overlap, and are only analogues of those on a surface. The reaction was listed by rule, so the same pair may react faster in another way, and its molecules may never have been made. Each is taken as a monomer, though some, such as BH3 and many of Al's, dimerise. Formulas show which atoms are joined, and no multiple bonds.", "method": {"program": "PySCF 2.15.1, in Gaussian basis sets with density fitting. Elements beyond Kr have scalar-relativistic core potentials, and lighter ones no relativity.", "search": "The learned potential OrbMol-v2 searched each molecule's shapes, conformers and spins. It sought the path from random guesses with the bonds half made, and by drawing the free molecules together, and followed each saddle down on both sides. Isomers of one complex are taken to interconvert freely.", "structures": "The lowest few forms of each molecule and the lowest path's saddles were relaxed in ωB97X-D3(BJ), in def2-TZVP with def2-SVP on C and H. So were that path's intermediates, and the reactants' complex and the deepest one where the potential binds them by over 34 kJ/mol, in one whole spin. That functional also gave the harmonic vibrations (by finite differences), the dipoles, the Mayer bond orders and the Hirshfeld charges, whose free atoms are spherical, spin-restricted Hartree–Fock ones.", "energies": "Single points on those structures in def2-TZVPD, with no counterpoise correction. ωB97M-V is the main method, and each molecule has the spin that is lowest in it. Open shells are unrestricted, and so is a singlet saddle, pair's complex or molecule with a partly filled d shell, where ωB97X-D3(BJ) finds that lower. Those states were tested for stability only in that functional, from which the others start. The d⁰ molecules of Cr, Ru and Os were tested too, unless a doubt says otherwise, but are taken as open shells only where all four functionals prefer that by 8 kJ/mol or more, since exact exchange favours it. Other singlet molecules are restricted and untested. r²SCAN has no exact exchange, and usually puts barriers too low. Spin–orbit coupling is left out, but for the levels of free O, OH and halogen atoms, which are from separate first-order PBE0 runs in our DFT code.", "CCSD(T)": "On restricted Hartree–Fock orbitals with a frozen core, in def2-TZVPP, plus MP2's change on going to def2-QZVPP. It isn't extrapolated to a complete basis. Transition metals' outer s and p shells, and the d shells of Ga to Br and In to I, are correlated in these valence bases with no counterpoise correction, which overbinds their saddles and complexes (by up to 26 kJ/mol, or 39%, in a few tests in MP2).", "thermal_terms": "Ideal gases at 1 bar, of rigid rotors with unscaled harmonic vibrations, each in one conformer. The entropy of modes under about 100 cm⁻¹ is damped by Grimme's formula. All the methods share these terms.", "rates": "Transition-state theory from the free reactants over each saddle, with Eckart's tunnelling. That is in series with their meeting, as hard spheres 5 Å across, and with the products' parting, by detailed balance with such a meeting (or for a single product, with its falling apart at kT/h). They're forward rates, in the limit of high pressure, with any complex in a steady state. An error of 10 kJ/mol changes one eightfold at 300 °C. The shared entropies' error can be tenfold too, and isn't in the spread."}, "known_errors": ["Against measurements on small molecules, ωB97M-V missed three of our five marks. Its reaction enthalpies are off by 7 kJ/mol on average (8%) in 27 cases with no transition metal, which passed, and by 20 (24%) in 14 with one, which missed. Its 16 rates of abstraction are off threefold on average, which passed. Its 12 other rates are off twentyfold, and their changes between like cases by 106%, which missed. The worst are its only two of transition metals: Ti(NMe2)4 with NH3 is ten million times too slow, for no known reason, and Fe(CO)4 with H2, which changes spin, 20,000 times too fast. Its 20 activation energies are off by 7 kJ/mol (42%), which missed. In that order CCSD(T), which lacks that Ti case, is off by 6%, 16%, elevenfold, eightfold and 21%. Four more cases have no calculated rate. Nearly all the rates are of silanes and germanes, and none is of Mo, W, Ru, Rh or Ir, nor of an exchange between centres, a silylation, an addition to an oxo or a transfer of O.", "In 47 random cases with a rate, most of them small, a separate search from other random starts gave one over ten times higher in 1 (2%), by 300,000 times, and over ten times lower in 2.", "DFT refines only the potential's lowest saddle for a stage, unless that fails. "], "molecules": {"Si(OCH3)4": {"spin": "singlet", "reacting_bonds": ["Si–O 1.63 Å, order 1.21"], "charges_e": ["Si +0.55"], "dipole_D": 0.01, "symmetry_number": 2}, "HBr": {"spin": "singlet", "reacting_bonds": ["H–Br 1.42 Å, order 0.99"], "dipole_D": 0.95, "symmetry_number": 1}, "SiBr(OCH3)3": {"spin": "singlet", "reacting_bonds": ["Si–Br 2.23 Å, order 1.09"], "charges_e": ["Si +0.50"], "dipole_D": 0.18, "symmetry_number": 3}, "CH3OH": {"spin": "singlet", "reacting_bonds": ["H–O 0.96 Å, order 0.98"], "dipole_D": 1.78, "symmetry_number": 1}}, "reaction_enthalpy_at_298_K_kJ_mol": {"ωB97M-V": 17.4, "PW6B95-D3(BJ)": 13.6, "PBE0-D3(BJ)": 9.0, "r²SCAN-D4": 16.5, "CCSD(T)": 18.6, "range": "9.6 kJ/mol, 64% of their mean size", "signs": "agree"}, "of_which_zero_point_kJ_mol": 10.2, "reaction_entropy_at_298_K_J_mol_K": 17.6, "ωB97M-V_reaction_free_energy_at_1_bar_kJ_mol": {"100 °C": 10.2, "200 °C": 7.7, "300 °C": 5.1, "400 °C": 2.5}, "paths": [{"whole_spin": "singlet", "tries": 212, "path": "The lowest found. A lower one may exist.", "stages": [{"saddle_between": "the reactants' complex and the products' complex, by descents on the potential, whose saddle is like this one", "imaginary_mode_cm-1": "61i", "enthalpy_over_the_free_reactants_at_298_K_kJ_mol": {"ωB97M-V": 65.8, "PW6B95-D3(BJ)": 62.4, "PBE0-D3(BJ)": 60.6, "r²SCAN-D4": 63.7, "range": "5.2 kJ/mol, 8% of their mean size", "signs": "agree"}, "of_which_zero_point_kJ_mol": 18.8, "entropy_at_298_K_J_mol_K": -166.6, "parting": ["Si–O 1.88 Å, order 0.68", "H–Br 2.16 Å, order 0.13"], "forming": ["Si–Br 2.54 Å, order 0.68", "H–O 0.98 Å, order 0.86"], "charge_on_the_first_reactants_atoms_e": 0.11, "structure_Å": "C 0.00 0.00 0.00; H -0.37 -0.08 -1.03; H 0.29 1.03 0.23; H 0.84 -0.68 0.17; O -1.07 -0.41 0.88; Si -0.98 -0.12 2.74; O 0.51 -0.82 2.57; C 1.40 -0.92 3.67; H 1.48 0.04 4.21; H 1.07 -1.69 4.38; H 2.39 -1.19 3.28; O -1.39 -0.87 4.13; C -2.53 -0.83 4.98; H -2.22 -1.23 5.96; H -2.91 0.20 5.11; H -3.34 -1.45 4.57; O -0.64 1.48 2.84; C -1.34 2.46 3.58; H -0.80 3.41 3.48; H -2.37 2.59 3.21; H -1.38 2.19 4.65; Br -3.44 0.20 2.17; H -1.96 -0.09 0.62"}]}], "rates": {"°C": [100, 200, 300, 400], "log10_rate_constant_cm3_per_molecule_and_s": {"ωB97M-V": [-24.2, -22.0, -20.5, -19.4], "PW6B95-D3(BJ)": [-23.7, -21.6, -20.1, -19.1], "PBE0-D3(BJ)": [-23.5, -21.4, -20.0, -19.0], "r²SCAN-D4": [-23.9, -21.7, -20.3, -19.2], "range": [0.7, 0.6, 0.5, 0.4]}, "ωB97M-V_log10_chance_per_collision": [-14.7, -12.5, -11.0, -10.0], "ωB97M-V_limited_at_300_°C_by": "a saddle", "ωB97M-V_tunnelling_factor_at_the_highest_saddle": [1.0, 1.0, 1.0, 1.0]}, "run_times": ["search over shapes, conformers and spins, with the learned potential OrbMol-v2, 4 runs (2 to 21 atoms): 12 to 131 s each on 4 vCPUs (AMD EPYC).", "ωB97X-D3(BJ) relaxations and vibrations, and single points in four functionals, in PySCF, 2 runs (17 to 21 atoms): 888 to 1,217 s each on 8 vCPUs (AMD EPYC).", "ωB97X-D3(BJ) relaxations and vibrations, and single points in four functionals, in PySCF, 2 runs (2 to 6 atoms): 10 to 31 s each on 4 vCPUs (AMD EPYC).", "search for a reaction's path, with the learned potential OrbMol-v2, 2 runs (23 atoms): 981 to 982 s each on 16 vCPUs (AMD EPYC).", "ωB97X-D3(BJ) saddle search and vibrations, and single points in four functionals, in PySCF (23 atoms): 3,371 s on 16 vCPUs (AMD EPYC).", "CCSD(T) in a triple-zeta basis, and MP2 in that and a quadruple-zeta one, in PySCF, 2 runs (17 to 21 atoms): 2,656 to 3,160 s each on 32 vCPUs (AMD EPYC).", "CCSD(T) in a triple-zeta basis, and MP2 in that and a quadruple-zeta one, in PySCF, 2 runs (2 to 6 atoms): 6 to 21 s each on 4 vCPUs (AMD EPYC)."]}